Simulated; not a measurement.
{"series": "Adsorption of the compounds SiX4 on chlorinated monoclinic HfO₂(-111), with 2.3 terminal Cl and 6.9 bridging Cl per nm², beyond DFT", "what_changes": "the ligands", "about": "These values are gathered from the members' own records, and the series may have further members that aren't given here. A pair of members is compared in the methods that have both. The methods disagree on it if two put it in opposite orders, each by more than any stated margin, and it's otherwise too close to tell if one is within that margin. Signs are counted likewise. A percentage is null where the mean size is within the margin. Agreement between methods doesn't show that they're right.", "quantities": [{"quantity": "adsorption energy, in eV", "methods_and_checks": ["Plane-wave PAW DFT, with one adsorbate in a periodic slab's cell. A learned potential proposed the poses, r²SCAN+rVV10 relaxed the best, and the other functionals took its lowest structure, which they relaxed again on metals and left as it was elsewhere, so another form may be lower in them. Each value is for the lowest structure found in which the adsorbate stays whole, counted from the clean slab and the free adsorbate, and is negative for binding. A member that reacted in every start, or in effect in its lowest structure, is missing. Reactions weren't searched for and no barrier was calculated, so a member with no remark on a lower product may be only metastable too. Members can also differ in their cell, as each one's coverage shows, and unlike surfaces in their slab's thickness and in how fully they're ended. The methods beyond DFT are single points on r²SCAN+rVV10's structures. The RPA takes the whole slab and PBEsol's orbitals, and rSE adds renormalised single excitations. A CCSD(T)-corrected value is RPA+rSE's on the slab, or failing that r²SCAN+rVV10's, plus CCSD(T)'s difference from it on a capped cluster."], "members": [{"member": "SiH4", "note": "0.8 per nm²; no bond to the surface; in r²SCAN+rVV10 its class is unchecked against measurements; in RPA+rSE its class is unchecked against measurements", "RPA+rSE": -0.19, "RPA": -0.15, "r²SCAN+rVV10": -0.18, "rev-vdW-DF2": -0.18, "RPBE-D3": -0.2, "HSE06-D3": -0.27, "ωB97M-V": -0.23}, {"member": "SiCl4", "note": "0.8 per nm²; no bond to the surface; in r²SCAN+rVV10 its class is unchecked against measurements; in RPA+rSE its class is unchecked against measurements", "RPA+rSE": -0.35, "RPA": -0.3, "r²SCAN+rVV10": -0.36, "rev-vdW-DF2": -0.33, "RPBE-D3": -0.35, "HSE06-D3": -0.52, "ωB97M-V": -0.43}], "agreement": {"margin": 0.05, "all methods": {"on_each_member's_sign": {"agree": 2, "disagree": 0}, "on_each_pair's_order": {"agree": 1, "disagree": 0}}, "RPA against RPA+rSE": {"on_each_member's_sign": {"agree": 2, "disagree": 0}, "on_each_pair's_order": {"agree": 1, "disagree": 0}, "mean_difference": 0.045, "mean_absolute_difference_as_percent_of_the_mean_size": 16.7, "mean_absolute_difference_in_changes_between_members_as_percent_of_their_mean_size": 6.2}, "r²SCAN+rVV10 against RPA+rSE": {"on_each_member's_sign": {"agree": 2, "disagree": 0}, "on_each_pair's_order": {"agree": 1, "disagree": 0}, "mean_difference": 0.0, "mean_absolute_difference_as_percent_of_the_mean_size": 3.7, "mean_absolute_difference_in_changes_between_members_as_percent_of_their_mean_size": 12.5}, "rev-vdW-DF2 against RPA+rSE": {"on_each_member's_sign": {"agree": 2, "disagree": 0}, "on_each_pair's_order": {"agree": 1, "disagree": 0}, "mean_difference": 0.015, "mean_absolute_difference_as_percent_of_the_mean_size": 5.6, "mean_absolute_difference_in_changes_between_members_as_percent_of_their_mean_size": 6.2}, "RPBE-D3 against RPA+rSE": {"on_each_member's_sign": {"agree": 2, "disagree": 0}, "on_each_pair's_order": {"agree": 1, "disagree": 0}, "mean_difference": -0.005, "mean_absolute_difference_as_percent_of_the_mean_size": 1.9, "mean_absolute_difference_in_changes_between_members_as_percent_of_their_mean_size": 6.3}, "HSE06-D3 against RPA+rSE": {"on_each_member's_sign": {"agree": 2, "disagree": 0}, "on_each_pair's_order": {"agree": 1, "disagree": 0}, "mean_difference": -0.125, "mean_absolute_difference_as_percent_of_the_mean_size": 46.3, "mean_absolute_difference_in_changes_between_members_as_percent_of_their_mean_size": 56.3}, "ωB97M-V against RPA+rSE": {"on_each_member's_sign": {"agree": 2, "disagree": 0}, "on_each_pair's_order": {"agree": 1, "disagree": 0}, "mean_difference": -0.06, "mean_absolute_difference_as_percent_of_the_mean_size": 22.2, "mean_absolute_difference_in_changes_between_members_as_percent_of_their_mean_size": 25.0}}}]}